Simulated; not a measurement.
{"material": "P-3m1 PdTe₂(0001) on P6₃/mmc WSe₂(0001)", "family": "metals on semiconductors and insulators", "design": {"substrate": "WSe2", "film": "PdTe2", "fit": 1}, "method": "One abrupt interface between two stoichiometric slabs in vacuum, at 0 K, with the film strained to the substrate. Indices are on the axes of each space group's standard setting. Each crystal was relaxed beforehand in r²SCAN+rVV10 in VASP. The learned potential PET-MAD ranked its faces and endings, and with D3 chose the arrangement, and but for magnetic metals and some other magnets set the film's thinning and inner displacements and each slab's far face, which DFT holds as they are. r²SCAN+rVV10 in our DFT code (PAW, 480 eV, dipole correction) relaxed up to 6 Å on each side of the interface, and the same atoms of each slab alone, for up to three pairs of endings. The values are those of the pair with the highest work of separation less the cost of its two cuts, which is the potential's less what the bare slabs gain in DFT. Band edges are those of the unstrained bulk crystals in HSE06, plus any spin–orbit shift from r²SCAN in VASP, lined up by the atoms' potentials in each slab's middle, and followed to the interface along any field there.", "check_against_measurements": {"summary": "The barriers were compared with published measurements on 249 pairs, whatever face was measured and with a pair's two barriers related by its measured gap, and were 0.45 eV off for electrons and 0.53 for holes (root mean square), with the largest misses on wide gaps. Their differences between two substrates under one metal beat predicting none, though for electrons only narrowly without the gaps of over 5 eV, but those between two metals on one substrate didn't: they were 0.44 eV off against 0.38, though 70% of those measured at 0.2 eV or more had the right sign. The works were compared with those of 62 pairs, mostly from liquid drops on ceramics or glass and then raised by 28% (the median by which the solid metals' calculated surface energies exceed their liquids' measured surface tensions), and were 0.76 J/m² too high on average, most of all on nitrides, SiC and diamond, and their differences were worse than predicting none (1.04 against 0.54 J/m²). The dipole is unchecked. Where two metals' barriers were calculated to differ by 0.65 eV or more, the measured difference was typically a third of that, so a ranking of metals is the calculation's, and may not hold in real contacts. The 25 electron barriers that were calculated at 0.6 eV or less, with 1.5 eV or more for holes, were 0.5 eV too low on average. About a fifth of the library was added after this comparison: most of its magnets, ordered alloys and semimetals, every crystal of over 24 atoms, and those with Pr, Nd or a noble gas. Eleven electron barriers with those metals, seven of them Cr's, were then 0.77 eV off, or 0.43 without Cr on BN, which was 2.2 eV too low. Three more were stopped unfinished.", "properties": {"electron barrier": {"bar": "missed, with an error in a change of substrate of 0.63 eV, against a bar of 0.40 and 1.31 for predicting no change", "least_change_taken_as_resolved": "0.65 eV"}, "hole barrier": {"bar": "missed, with an error in a change of substrate of 0.80 eV, against a bar of 0.40 and 1.71 for predicting no change", "least_change_taken_as_resolved": "0.8 eV"}}, "failed": {"a barrier's change between two metals on one substrate": "an error of 0.44 eV, against a bar of 0.40 and 0.38 for predicting no change", "work of separation": "an error in a change of 1.04 J/m², against a bar of 0.45 and 0.54 for predicting no change"}}, "known_limit": "Against measurements of liquid metals on crystals with a gap, this method's works of separation did worse than predicting no change. They are those of ideal, clean faces, and can be many times the measured ones, above all on diamond, SiC and nitrides.", "warnings": ["Nothing tests how far the two crystals would react in time, or whether this interface could be grown. Other faces, endings or oxygen contents can give very different values."], "substrate": {"formula": "WSe2", "space_group": "P6_3/mmc", "lattice_lengths_A": [3.299, 3.299, 13.083], "face": "(0001)", "cells_in_the_ending": 1, "outer_planes_before_relaxing": "Se, W at 1.7 Å", "on_the_relaxed_bare_face": "each element's outermost atom lies at a depth of 0.0 Å for Se and 1.7 Å for W", "hse06_gap_eV": 1.42, "r2scan_rvv10_gap_without_spin_orbit_coupling_eV": 1.12, "spin_orbit_coupling_included": true, "bare_ionisation_energy_eV": 5.12, "bare_electron_affinity_eV": 3.7}, "film": {"formula": "PdTe2", "space_group": "P-3m1", "lattice_lengths_A": [4.056, 4.056, 5.169], "face": "(0001)", "cells_in_the_ending": 1, "outer_planes_before_relaxing": "Te, Pd at 1.4 Å, Te at 2.7 Å", "on_the_relaxed_bare_face": "each element's outermost atom lies at a depth of 0.0 Å for Te and 1.4 Å for Pd", "note": "The lattice lengths are the unstrained crystal's, and the bare levels the strained film's.", "bare_work_function_eV": 4.89}, "fit": "9 cells of PdTe₂(0001) on 13 of WSe₂(0001), with [1-210] along [7-5-20], in 122.6 Å² and 237 atoms; the film is strained by −2.2% and −2.2% in the plane and +3.0% along its normal", "values": {"electron_barrier_eV": 1.06, "hole_barrier_eV": 0.36, "work_of_separation_J_per_m2": 0.31, "shortest_distance_across_A": 3.58, "interface_dipole_eV": 0.13}, "standard_errors": {}, "definitions": {"electron_barrier_eV": "The substrate's conduction edge less the Fermi level.", "hole_barrier_eV": "The Fermi level less the substrate's valence edge.", "work_of_separation_J_per_m2": "The energy to part the interface into two relaxed slabs, with the film still strained.", "shortest_distance_across_A": "The shortest distance between an atom of the substrate and one of the film.", "interface_dipole_eV": "How far joining raises the film's levels against the substrate's, from where a common vacuum level puts them."}, "search": ["the learned potential PET-MAD, with D3's dispersion, relaxed 32 placings, and has a work of separation of 0.35 J/m² for this one", "WSe₂ ends, before relaxing and in one cell of its face, in Se, W at 1.7 Å", "PdTe₂ ends, before relaxing and in one cell of its face, in Te, Pd at 1.4 Å, Te at 2.7 Å"], "other_endings": [], "bonding": "shortest distance across 3.58 Å (Te–Se, the film's atom first); contacts within 1.17 times their covalent radii and 0.7 Å of both atoms' shortest: none", "structure": {"cell_A": [[-3.299, 11.429, 0.0], [-8.248, -8.572, 0.0], [0.0, 0.0, 53.76]], "symbols": "Se W Se Se W Se Se W Se Se W Se Se W Se Se W Se Se W Se Se W Se Se W Se Se W Se Se W Se Se W Se Se W Se Se W Se Se W Se Se W Se Se W Se Se W Se Se W Se Se W Se Se W Se Se W Se Se W Se Se W Se Se W Se Se W Se Se W Se Se W Se Se W Se Se W Se Se W Se Se W Se Se W Se Se W Se Se W Se Se W Se Se W Se Se W Se Se W Se Se W Se Se W Se Se W Se Se W Se Se W Se Se W Se Se W Se Se W Se Se W Se Se W Se Se W Se Se W Se Se W Se Te Pd Te Te Pd Te Te Pd Te Te Pd Te Te Pd Te Te Pd Te Te Pd Te Te Pd Te Te Pd Te Te Pd Te Te Pd Te Te Pd Te Te Pd Te Te Pd Te Te Pd Te Te Pd Te Te Pd Te Te Pd Te Te Pd Te Te Pd Te Te Pd Te Te Pd Te Te Pd Te Te Pd Te Te Pd Te Te Pd Te Te Pd Te", "substrate_atoms": 156, "positions_from_the_learned_potential_A": [[-4.94, -4.77, 6.85], [-6.59, -3.82, 8.51], [-4.95, -4.77, 10.17], [-6.6, -3.81, 13.49], [-4.95, -4.76, 15.15], [-6.6, -3.81, 16.82], [-4.95, -4.76, 20.03], [-6.6, -3.81, 21.69], [-4.95, -4.76, 23.36], [-6.61, -3.81, 26.68], [-4.97, -4.75, 28.34], [-6.62, -3.8, 30.0], [-6.59, -1.91, 6.85], [-8.24, -0.96, 8.51], [-6.59, -1.91, 10.17], [-8.25, -0.95, 13.49], [-6.6, -1.9, 15.15], [-8.25, -0.95, 16.82], [-6.6, -1.9, 20.03], [-8.25, -0.95, 21.69], [-6.6, -1.9, 23.36], [-8.26, -0.96, 26.65], [-6.61, -1.9, 28.33], [-8.26, -0.93, 29.97], [-8.24, 0.95, 6.85], [-9.89, 1.9, 8.51], [-8.24, 0.95, 10.17], [-9.9, 1.9, 13.49], [-8.25, 0.95, 15.15], [-9.9, 1.9, 16.82], [-8.25, 0.95, 20.03], [-9.9, 1.9, 21.69], [-8.25, 0.95, 23.36], [-9.92, 1.91, 26.65], [-8.26, 0.96, 28.3], [-9.91, 1.9, 29.97], [-3.29, -1.91, 6.85], [-4.95, -0.96, 8.51], [-3.3, -1.91, 10.17], [-4.95, -0.95, 13.49], [-3.3, -1.9, 15.15], [-4.95, -0.95, 16.82], [-3.3, -1.9, 20.03], [-4.95, -0.95, 21.69], [-3.3, -1.9, 23.36], [-4.96, -0.95, 26.67], [-3.32, -1.9, 28.35], [-4.97, -0.93, 30.0], [-4.94, 0.95, 6.85], [-6.59, 1.9, 8.51], [-4.95, 0.95, 10.17], [-6.6, 1.9, 13.49], [-4.95, 0.95, 15.15], [-6.6, 1.9, 16.82], [-4.95, 0.95, 20.03], [-6.6, 1.9, 21.69], [-4.95, 0.95, 23.36], [-6.61, 1.92, 26.65], [-4.96, 0.96, 28.33], [-6.63, 1.92, 29.97], [-6.59, 3.8, 6.85], [-8.24, 4.76, 8.51], [-6.59, 3.8, 10.17], [-8.25, 4.76, 13.49], [-6.6, 3.81, 15.15], [-8.25, 4.76, 16.82], [-6.6, 3.81, 20.03], [-8.25, 4.76, 21.69], [-6.6, 3.81, 23.36], [-8.27, 4.78, 26.67], [-6.62, 3.82, 28.32], [-8.28, 4.76, 29.99], [-1.64, 0.95, 6.85], [-3.3, 1.9, 8.51], [-1.65, 0.95, 10.17], [-3.3, 1.9, 13.49], [-1.65, 0.95, 15.15], [-3.3, 1.9, 16.82], [-1.65, 0.95, 20.03], [-3.3, 1.9, 21.69], [-1.65, 0.95, 23.36], [-3.31, 1.92, 26.67], [-1.67, 0.96, 28.34], [-3.32, 1.92, 30.0], [-3.29, 3.8, 6.85], [-4.95, 4.76, 8.51], [-3.3, 3.8, 10.17], [-4.95, 4.76, 13.49], [-3.3, 3.81, 15.15], [-4.95, 4.76, 16.82], [-3.3, 3.81, 20.03], [-4.95, 4.76, 21.69], [-3.3, 3.81, 23.36], [-4.96, 4.77, 26.67], [-3.32, 3.82, 28.34], [-4.98, 4.76, 30.0], [-4.94, 6.66, 6.85], [-6.59, 7.61, 8.51], [-4.95, 6.66, 10.17], [-6.6, 7.62, 13.49], [-4.95, 6.67, 15.15], [-6.6, 7.62, 16.82], [-4.95, 6.67, 20.03], [-6.6, 7.62, 21.69], [-4.95, 6.67, 23.36], [-6.62, 7.62, 26.68], [-4.97, 6.67, 28.34], [-6.62, 7.62, 30.02], [-9.89, 3.8, 6.85], [-8.24, -6.67, 8.51], [-9.89, 3.8, 10.17], [-8.25, -6.67, 13.49], [-9.9, 3.81, 15.15], [-8.25, -6.67, 16.82], [-9.9, 3.81, 20.03], [-8.25, -6.67, 21.69], [-9.9, 3.81, 23.36], [-8.27, -6.66, 26.67], [-9.92, 3.81, 28.32], [-8.27, -6.67, 30.0], [-8.24, -4.77, 6.85], [-1.65, 4.76, 8.51], [-8.24, -4.77, 10.17], [-1.65, 4.76, 13.49], [-8.25, -4.76, 15.15], [-1.65, 4.76, 16.82], [-8.25, -4.76, 20.03], [-1.65, 4.76, 21.69], [-8.25, -4.76, 23.36], [-1.66, 4.76, 26.67], [-8.26, -4.76, 28.34], [-1.66, 4.77, 30.0], [-9.89, -1.91, 6.85], [-3.3, 7.61, 8.51], [-9.89, -1.91, 10.17], [-3.3, 7.62, 13.49], [-9.9, -1.9, 15.15], [-3.3, 7.62, 16.82], [-9.9, -1.9, 20.03], [-3.3, 7.62, 21.69], [-9.9, -1.9, 23.36], [-3.32, 7.62, 26.67], [-9.91, -1.9, 28.33], [-3.3, 7.62, 29.99], [-3.29, 9.52, 6.85], [-1.65, -0.96, 8.51], [-3.3, 9.52, 10.17], [-1.65, -0.95, 13.49], [-3.3, 9.52, 15.15], [-1.65, -0.95, 16.82], [-3.3, 9.52, 20.03], [-1.65, -0.95, 21.69], [-3.3, 9.52, 23.36], [-1.67, -0.95, 26.67], [-3.32, 9.52, 28.32], [-1.66, -0.95, 30.0], [-5.03, 5.95, 46.91], [-5.58, 3.73, 45.49], [-7.23, 5.31, 44.09], [-5.02, 5.95, 41.59], [-5.57, 3.73, 40.16], [-7.22, 5.31, 38.74], [-5.04, 5.94, 36.25], [-5.57, 3.72, 34.84], [-7.2, 5.33, 33.43], [-5.58, -4.53, 46.91], [-9.42, 4.68, 45.49], [-7.78, -5.16, 44.09], [-5.57, -4.53, 41.59], [-9.42, 4.68, 40.16], [-7.77, -5.16, 38.74], [-5.58, -4.51, 36.25], [-9.42, 4.7, 34.84], [-7.77, -5.15, 33.42], [-9.42, -3.58, 46.91], [-1.73, 2.77, 45.49], [-3.38, 4.36, 44.09], [-9.42, -3.57, 41.59], [-1.72, 2.77, 40.16], [-3.37, 4.36, 38.74], [-9.43, -3.57, 36.23], [-1.72, 2.78, 34.83], [-3.38, 4.36, 33.42], [-2.83, -1.67, 46.91], [-6.68, 7.54, 45.49], [-5.03, -2.31, 44.09], [-2.82, -1.67, 41.59], [-6.67, 7.54, 40.16], [-5.02, -2.31, 38.74], [-2.82, -1.67, 36.25], [-6.68, 7.54, 34.86], [-5.02, -2.32, 33.43], [-6.67, -0.72, 46.91], [-7.23, -2.94, 45.49], [-8.88, -1.35, 44.09], [-6.67, -0.72, 41.59], [-7.22, -2.94, 40.16], [-8.87, -1.35, 38.74], [-6.67, -0.72, 36.24], [-7.23, -2.94, 34.84], [-8.9, -1.36, 33.45], [-10.52, 0.23, 46.91], [-2.83, 6.58, 45.49], [-4.48, 8.17, 44.09], [-10.52, 0.24, 41.59], [-2.82, 6.58, 40.16], [-4.47, 8.17, 38.74], [-10.53, 0.23, 36.24], [-2.85, 6.58, 34.84], [-4.5, 8.18, 33.43], [-3.93, 2.14, 46.91], [-4.48, -0.08, 45.49], [-6.13, 1.5, 44.09], [-3.92, 2.14, 41.59], [-4.47, -0.08, 40.16], [-6.12, 1.5, 38.74], [-3.92, 2.13, 36.23], [-4.47, -0.1, 34.84], [-6.11, 1.48, 33.45], [-7.77, 3.09, 46.91], [-8.32, 0.87, 45.49], [-9.97, 2.46, 44.09], [-7.77, 3.09, 41.59], [-8.32, 0.87, 40.16], [-9.97, 2.46, 38.74], [-7.78, 3.1, 36.24], [-8.33, 0.87, 34.85], [-9.97, 2.49, 33.45], [-8.32, -7.39, 46.91], [-3.93, 10.39, 45.49], [-2.28, 0.55, 44.09], [-8.32, -7.38, 41.59], [-3.92, 10.39, 40.16], [-2.27, 0.55, 38.74], [-8.32, -7.38, 36.24], [-3.93, 10.4, 34.84], [-2.27, 0.55, 33.42]], "relaxed_positions_A": [[-4.94, -4.77, 6.85], [-6.59, -3.82, 8.51], [-4.95, -4.77, 10.17], [-6.6, -3.81, 13.49], [-4.95, -4.76, 15.15], [-6.6, -3.81, 16.82], [-4.95, -4.76, 20.03], [-6.6, -3.81, 21.69], [-4.95, -4.76, 23.36], [-6.61, -3.81, 26.64], [-4.97, -4.76, 28.31], [-6.61, -3.8, 29.98], [-6.59, -1.91, 6.85], [-8.24, -0.96, 8.51], [-6.59, -1.91, 10.17], [-8.25, -0.95, 13.49], [-6.6, -1.9, 15.15], [-8.25, -0.95, 16.82], [-6.6, -1.9, 20.03], [-8.25, -0.95, 21.69], [-6.6, -1.9, 23.36], [-8.26, -0.96, 26.61], [-6.61, -1.9, 28.29], [-8.25, -0.93, 29.94], [-8.24, 0.95, 6.85], [-9.89, 1.9, 8.51], [-8.24, 0.95, 10.17], [-9.9, 1.9, 13.49], [-8.25, 0.95, 15.15], [-9.9, 1.9, 16.82], [-8.25, 0.95, 20.03], [-9.9, 1.9, 21.69], [-8.25, 0.95, 23.36], [-9.92, 1.91, 26.61], [-8.26, 0.96, 28.26], [-9.91, 1.89, 29.93], [-3.29, -1.91, 6.85], [-4.95, -0.96, 8.51], [-3.3, -1.91, 10.17], [-4.95, -0.95, 13.49], [-3.3, -1.9, 15.15], [-4.95, -0.95, 16.82], [-3.3, -1.9, 20.03], [-4.95, -0.95, 21.69], [-3.3, -1.9, 23.36], [-4.95, -0.95, 26.63], [-3.31, -1.9, 28.31], [-4.97, -0.93, 29.97], [-4.94, 0.95, 6.85], [-6.59, 1.9, 8.51], [-4.95, 0.95, 10.17], [-6.6, 1.9, 13.49], [-4.95, 0.95, 15.15], [-6.6, 1.9, 16.82], [-4.95, 0.95, 20.03], [-6.6, 1.9, 21.69], [-4.95, 0.95, 23.36], [-6.61, 1.92, 26.61], [-4.96, 0.97, 28.29], [-6.63, 1.92, 29.94], [-6.59, 3.8, 6.85], [-8.24, 4.76, 8.51], [-6.59, 3.8, 10.17], [-8.25, 4.76, 13.49], [-6.6, 3.81, 15.15], [-8.25, 4.76, 16.82], [-6.6, 3.81, 20.03], [-8.25, 4.76, 21.69], [-6.6, 3.81, 23.36], [-8.27, 4.78, 26.63], [-6.62, 3.82, 28.29], [-8.28, 4.76, 29.96], [-1.64, 0.95, 6.85], [-3.3, 1.9, 8.51], [-1.65, 0.95, 10.17], [-3.3, 1.9, 13.49], [-1.65, 0.95, 15.15], [-3.3, 1.9, 16.82], [-1.65, 0.95, 20.03], [-3.3, 1.9, 21.69], [-1.65, 0.95, 23.36], [-3.31, 1.92, 26.64], [-1.67, 0.95, 28.31], [-3.32, 1.91, 29.97], [-3.29, 3.8, 6.85], [-4.95, 4.76, 8.51], [-3.3, 3.8, 10.17], [-4.95, 4.76, 13.49], [-3.3, 3.81, 15.15], [-4.95, 4.76, 16.82], [-3.3, 3.81, 20.03], [-4.95, 4.76, 21.69], [-3.3, 3.81, 23.36], [-4.96, 4.77, 26.64], [-3.31, 3.82, 28.31], [-4.97, 4.77, 29.97], [-4.94, 6.66, 6.85], [-6.59, 7.61, 8.51], [-4.95, 6.66, 10.17], [-6.6, 7.62, 13.49], [-4.95, 6.67, 15.15], [-6.6, 7.62, 16.82], [-4.95, 6.67, 20.03], [-6.6, 7.62, 21.69], [-4.95, 6.67, 23.36], [-6.61, 7.62, 26.65], [-4.96, 6.67, 28.31], [-6.61, 7.62, 29.98], [-9.89, 3.8, 6.85], [-8.24, -6.67, 8.51], [-9.89, 3.8, 10.17], [-8.25, -6.67, 13.49], [-9.9, 3.81, 15.15], [-8.25, -6.67, 16.82], [-9.9, 3.81, 20.03], [-8.25, -6.67, 21.69], [-9.9, 3.81, 23.36], [-8.27, -6.66, 26.64], [-9.92, 3.81, 28.29], [-8.26, -6.67, 29.97], [-8.24, -4.77, 6.85], [-1.65, 4.76, 8.51], [-8.24, -4.77, 10.17], [-1.65, 4.76, 13.49], [-8.25, -4.76, 15.15], [-1.65, 4.76, 16.82], [-8.25, -4.76, 20.03], [-1.65, 4.76, 21.69], [-8.25, -4.76, 23.36], [-1.66, 4.76, 26.64], [-8.26, -4.76, 28.31], [-1.66, 4.77, 29.98], [-9.89, -1.91, 6.85], [-3.3, 7.61, 8.51], [-9.89, -1.91, 10.17], [-3.3, 7.62, 13.49], [-9.9, -1.9, 15.15], [-3.3, 7.62, 16.82], [-9.9, -1.9, 20.03], [-3.3, 7.62, 21.69], [-9.9, -1.9, 23.36], [-3.32, 7.61, 26.63], [-9.9, -1.9, 28.29], [-3.3, 7.62, 29.96], [-3.29, 9.52, 6.85], [-1.65, -0.96, 8.51], [-3.3, 9.52, 10.17], [-1.65, -0.95, 13.49], [-3.3, 9.52, 15.15], [-1.65, -0.95, 16.82], [-3.3, 9.52, 20.03], [-1.65, -0.95, 21.69], [-3.3, 9.52, 23.36], [-1.67, -0.95, 26.64], [-3.32, 9.52, 28.29], [-1.66, -0.96, 29.97], [-5.02, 5.98, 46.94], [-5.57, 3.76, 45.52], [-7.22, 5.35, 44.12], [-5.02, 5.98, 41.61], [-5.57, 3.76, 40.19], [-7.22, 5.35, 38.77], [-5.04, 5.93, 36.28], [-5.57, 3.72, 34.87], [-7.21, 5.33, 33.45], [-5.57, -4.49, 46.94], [-9.42, 4.71, 45.52], [-7.77, -5.13, 44.12], [-5.57, -4.49, 41.61], [-9.42, 4.71, 40.19], [-7.77, -5.13, 38.77], [-5.58, -4.52, 36.28], [-9.42, 4.7, 34.88], [-7.77, -5.15, 33.44], [-9.42, -3.54, 46.94], [-1.72, 2.81, 45.52], [-3.37, 4.39, 44.12], [-9.42, -3.54, 41.61], [-1.72, 2.81, 40.19], [-3.37, 4.4, 38.77], [-9.44, -3.58, 36.25], [-1.73, 2.78, 34.86], [-3.38, 4.36, 33.44], [-2.82, -1.64, 46.94], [-6.67, 7.57, 45.52], [-5.02, -2.27, 44.12], [-2.82, -1.64, 41.61], [-6.67, 7.57, 40.19], [-5.02, -2.27, 38.77], [-2.82, -1.68, 36.28], [-6.68, 7.54, 34.9], [-5.02, -2.33, 33.45], [-6.67, -0.68, 46.94], [-7.22, -2.91, 45.52], [-8.87, -1.32, 44.12], [-6.67, -0.68, 41.61], [-7.22, -2.91, 40.19], [-8.87, -1.32, 38.77], [-6.68, -0.72, 36.26], [-7.23, -2.94, 34.87], [-8.91, -1.37, 33.46], [-10.52, 0.27, 46.94], [-2.82, 6.62, 45.52], [-4.47, 8.2, 44.12], [-10.52, 0.27, 41.61], [-2.82, 6.62, 40.19], [-4.47, 8.21, 38.77], [-10.53, 0.22, 36.26], [-2.85, 6.58, 34.87], [-4.5, 8.18, 33.45], [-3.92, 2.17, 46.94], [-4.47, -0.05, 45.52], [-6.12, 1.54, 44.12], [-3.92, 2.17, 41.61], [-4.47, -0.05, 40.19], [-6.12, 1.54, 38.77], [-3.92, 2.13, 36.26], [-4.46, -0.1, 34.88], [-6.1, 1.48, 33.46], [-7.77, 3.13, 46.94], [-8.32, 0.9, 45.52], [-9.97, 2.49, 44.12], [-7.77, 3.13, 41.61], [-8.32, 0.9, 40.19], [-9.97, 2.49, 38.77], [-7.78, 3.09, 36.26], [-8.33, 0.87, 34.87], [-9.98, 2.48, 33.46], [-8.32, -7.35, 46.94], [-3.92, 10.43, 45.52], [-2.27, 0.58, 44.12], [-8.32, -7.35, 41.61], [-3.92, 10.43, 40.19], [-2.27, 0.59, 38.77], [-8.32, -7.38, 36.26], [-3.93, 10.4, 34.88], [-2.27, 0.55, 33.44]], "largest_force_eV_per_A": 0.017}, "run_times": ["structure search with the learned potential PET-MAD and D3 (237 atoms): 216 s on 16 vCPUs (AMD EPYC).", "r²SCAN+rVV10 potentials and edges of a bulk crystal in our DFT code (6 atoms): 6 s on 16 vCPUs (AMD EPYC).", "HSE06 band edges of a bulk crystal in our DFT code (6 atoms): 15 s on 16 vCPUs (AMD EPYC).", "r²SCAN+rVV10 relaxation of a slab in our DFT code, 3 runs (81 to 237 atoms): 84 to 1,711 s each on 16 vCPUs (Intel Xeon).", "r²SCAN+rVV10 single point of a slab in our DFT code, 2 runs (156 to 237 atoms): 468 to 1,630 s each on 60 vCPUs (Intel Xeon).", "r²SCAN+rVV10 single point of a slab in our DFT code (81 atoms): 155 s on 16 vCPUs (Intel Xeon)."]}